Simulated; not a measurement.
{"material": "Ia-3 Lu₂O₃(110) on Pm-3m CsBr(110)", "family": "junctions of semiconductors and insulators", "design": {"substrate": "CsBr", "film": "Lu2O3", "fit": 1}, "method": "One abrupt interface between two stoichiometric slabs in vacuum, at 0 K, with the film strained to the substrate. Indices are on the axes of each space group's standard setting. Each crystal was relaxed beforehand in r²SCAN+rVV10 in VASP. The learned potential PET-MAD ranked its faces and endings, and with D3 chose the arrangement, and but for magnetic metals and some other magnets set the film's thinning and inner displacements and each slab's far face, which DFT holds as they are. r²SCAN+rVV10 in our DFT code (PAW, 480 eV, dipole correction) relaxed up to 6 Å on each side of the interface, and the same atoms of each slab alone, for up to three pairs of endings. The values are those of the pair with the highest work of separation less the cost of its two cuts, which is the potential's less what the bare slabs gain in DFT. Band edges are those of the unstrained bulk crystals in HSE06, plus any spin–orbit shift from r²SCAN in VASP, lined up by the atoms' potentials in each slab's middle, and followed to the interface along any field there.", "check_against_measurements": {"summary": "The valence offsets were compared with published measurements on 103 pairs, whatever face was measured, and the conduction offsets on 40, many of them derived from measured gaps. They were 0.91 and 0.93 eV off (root mean square). Half of the valence offsets were within 0.38 eV, but 19 missed by over 1 eV, and the worst by 3.9 eV. Sorted afterwards, those with a face that is said to be made neutral by a partly filled plane, or with a warning of a field, did no better than predicting no change, and those with a gap of over 6 eV were about 1.2 eV off. The work and the dipole are unchecked. About a fifth of the library was added after this comparison: most of its magnets, ordered alloys and semimetals, every crystal of over 24 atoms, and those with Pr, Nd or a noble gas.", "properties": {"valence offset": {"bar": "missed, with a mean error in a change of 0.92 eV, against a bar of 0.35 and 1.76 for predicting no change", "least_change_taken_as_resolved": "0.95 eV"}, "conduction offset": {"bar": "missed, with a mean error in a change of 0.70 eV, against a bar of 0.35 and 1.42 for predicting no change", "least_change_taken_as_resolved": "0.95 eV"}}}, "warnings": ["The 4f electrons of Lu are held in the core, as for a trivalent atom, by pslibrary's PAW files with an added f projector that was set by agreement with VASP.", "Only those faces of Lu₂O₃ that have small cells were tried, so it may have one of lower energy.", "Nothing tests how far the two crystals would react in time, or whether this interface could be grown. Other faces, endings or oxygen contents can give very different values."], "caution": "Some of these results are doubtful; see the notes after them.", "substrate": {"formula": "CsBr", "space_group": "Pm-3m", "face": "(110)", "cells_in_the_ending": 1, "outer_planes_before_relaxing": "CsBr, CsBr at 3.0 Å", "on_the_relaxed_bare_face": "each element's outermost atom lies at a depth of 0.0 Å for Br and 0.0 Å for Cs", "hse06_gap_eV": 5.57, "r2scan_rvv10_gap_without_spin_orbit_coupling_eV": 5.26, "spin_orbit_coupling_included": true, "bare_ionisation_energy_eV": 6.08, "bare_electron_affinity_eV": 0.52}, "film": {"formula": "Lu2O3", "space_group": "Ia-3", "face": "(110)", "cells_in_the_ending": 1, "outer_planes_before_relaxing": "Lu₃O₃, LuO₃ at 0.4 Å, LuO₃ at 1.8 Å, Lu₃O₂ at 2.2 Å", "on_the_relaxed_bare_face": "each element's outermost atom lies at a depth of 0.0 Å for O and 0.1 Å for Lu", "note": "The lattice lengths are the unstrained crystal's, and the bare levels the strained film's.", "hse06_gap_eV": 5.72, "r2scan_rvv10_gap_without_spin_orbit_coupling_eV": 4.64, "spin_orbit_coupling_included": true, "bare_ionisation_energy_eV": 6.07, "bare_electron_affinity_eV": 0.35}, "fit": "2 cells of Lu₂O₃(110) on 6 of CsBr(110), with [001] along [1-12], in 154.8 Å² and 272 atoms; the film is strained by +2.2% and +2.2% in the plane and −1.7% along its normal", "values": {"valence_offset_eV": 0.42, "conduction_offset_eV": 0.57, "work_of_separation_J_per_m2": 0.51, "shortest_distance_across_A": 2.89, "interface_dipole_eV": 0.4, "alignment": "staggered (type II), with the lower conduction edge in CsBr and the higher valence edge in Lu₂O₃"}, "standard_errors": {"work_of_separation_J_per_m2": 0.01, "valence_offset_eV": 0.08, "conduction_offset_eV": 0.08, "interface_dipole_eV": 0.01, "shortest_distance_across_A": 0.01}, "definitions": {"valence_offset_eV": "The film's valence edge less the substrate's.", "conduction_offset_eV": "The film's conduction edge less the substrate's.", "work_of_separation_J_per_m2": "The energy to part the interface into two relaxed slabs, with the film still strained.", "shortest_distance_across_A": "The shortest distance between an atom of the substrate and one of the film.", "interface_dipole_eV": "How far joining raises the film's levels against the substrate's, from where a common vacuum level puts them.", "standard_errors": "Rough allowances for tied endings, a field in a slab, charge in r²SCAN's bands or a semimetal's gap on the k-mesh. They aren't statistical, and leave out the method's own error."}, "search": ["the learned potential PET-MAD, with D3's dispersion, relaxed 32 placings of 2 pairs of endings, and has a work of separation of 0.51 J/m² for this one", "CsBr ends, before relaxing and in one cell of its face, in CsBr, CsBr at 3.0 Å", "Lu₂O₃ ends, before relaxing and in one cell of its face, in Lu₃O₃, LuO₃ at 0.4 Å, LuO₃ at 1.8 Å, Lu₃O₂ at 2.2 Å"], "other_endings": ["in the same DFT with Lu₂O₃ ending in LuO₃, Lu₃O₂ at 0.4 Å, O at 0.6 Å, Lu₃O₃ at 2.0 Å, which ranks 0.02 J/m² behind: valence offset +0.26 eV, conduction offset +0.41 eV, dipole +0.43 eV and work of separation 0.50 J/m², with a bare ionisation energy of 6.25 eV for Lu₂O₃ and O–Cs nearest across (its joined cell's furthest atom, of Br, moved 0.97 Å)", "another pair of endings ties with the first, in this ranking or in the potential's alone, so its values could have come first"], "bonding": "shortest distance across 2.89 Å (Lu–Br, the film's atom first); contacts within 1.17 times their covalent radii and 0.7 Å of both atoms' shortest: Lu–Br 3.2 per nm² at 2.89–3.26 Å, O–Cs 5.2 per nm² at 2.89–3.38 Å, Lu–Cs 2.6 per nm² at 3.43–3.64 Å", "structure": {"cell_A": [[8.542, 6.04, 0.0], [-8.542, 12.08, 0.0], [0.0, 0.0, 48.0]], "symbols": "Cs Br Cs Br Cs Br Cs Br Cs Br Cs Br Cs Br Cs Br Cs Br Cs Br Cs Br Cs Br Cs Br Cs Br Cs Br Cs Br Cs Br Cs Br Cs Br Cs Br Cs Br Cs Br Cs Br Cs Br Cs Br Cs Br Cs Br Cs Br Cs Br Cs Br Cs Br Cs Br Cs Br Cs Br Cs Br Cs Br O Lu O O Lu Lu O O Lu O Lu O O O Lu Lu O O O Lu O Lu O O Lu Lu O O Lu O Lu O O O Lu Lu O O O Lu O Lu O O Lu Lu O O Lu O Lu O O O Lu Lu O O O Lu O Lu O O Lu Lu O O Lu O Lu O O O Lu Lu O O O Lu O Lu O O Lu Lu O O Lu O Lu O O O Lu Lu O O O Lu O Lu O O Lu Lu O O Lu O Lu O O O Lu Lu O O O Lu O Lu O O Lu Lu O O Lu O Lu O O O Lu Lu O O O Lu O Lu O O Lu Lu O O Lu O Lu O O O Lu Lu O O O Lu O Lu O O Lu Lu O O Lu O Lu O O O Lu Lu O O O Lu O Lu O O Lu Lu O O Lu O Lu O O O Lu Lu O O O Lu", "substrate_atoms": 72, "positions_from_the_learned_potential_A": [[-4.27, 9.06, 6.83], [-2.14, 12.08, 6.82], [-4.26, 6.05, 9.84], [-2.14, 9.06, 9.83], [-4.27, 9.06, 12.87], [-2.14, 6.04, 12.87], [4.27, 12.08, 15.89], [-2.14, 9.06, 15.89], [-4.27, 9.12, 18.77], [-2.12, 6.08, 18.9], [-4.12, 6.51, 21.73], [-2.01, 9.32, 21.95], [-4.27, 15.1, 6.83], [6.41, 6.04, 6.82], [-4.26, 12.09, 9.84], [-2.14, 15.1, 9.83], [-4.27, 15.1, 12.87], [-2.14, 12.08, 12.87], [-4.27, 12.08, 15.89], [-2.14, 15.1, 15.89], [-4.24, 15.09, 18.99], [-2.14, 12.03, 18.9], [-4.45, 11.76, 21.87], [-2.27, 14.42, 22.2], [0.0, 3.02, 6.83], [2.13, 6.04, 6.82], [0.01, 0.01, 9.84], [2.13, 3.02, 9.83], [0.0, 3.02, 12.87], [-6.41, 12.08, 12.87], [0.0, 0.0, 15.89], [2.14, 3.02, 15.89], [0.02, 3.1, 18.88], [-6.43, 12.09, 18.85], [0.12, 0.1, 21.75], [2.24, 3.11, 21.94], [0.0, 9.06, 6.83], [2.13, 12.08, 6.82], [0.01, 6.05, 9.84], [2.13, 9.06, 9.83], [0.0, 9.06, 12.87], [2.14, 6.04, 12.87], [0.0, 6.04, 15.89], [2.14, 9.06, 15.89], [0.08, 9.08, 18.97], [2.17, 6.03, 18.94], [-0.05, 6.05, 21.94], [2.2, 8.86, 22.13], [0.0, 15.1, 6.83], [-6.41, 12.08, 6.82], [0.01, 12.09, 9.84], [2.13, 15.1, 9.83], [0.0, 15.1, 12.87], [2.14, 12.08, 12.87], [0.0, 12.08, 15.89], [2.14, 15.1, 15.89], [-0.09, 15.03, 18.9], [2.17, 12.11, 18.95], [0.3, 12.06, 22.12], [1.89, 15.22, 21.85], [4.27, 9.06, 6.83], [-2.14, 6.04, 6.82], [4.28, 6.05, 9.84], [6.4, 9.06, 9.83], [4.27, 9.06, 12.87], [6.41, 6.04, 12.87], [4.27, 6.04, 15.89], [6.41, 9.06, 15.89], [4.25, 9.04, 19.04], [6.42, 6.05, 19.04], [4.45, 6.09, 22.33], [-2.16, 3.27, 22.15], [0.06, 6.23, 41.18], [-6.63, 13.41, 40.93], [2.16, 3.45, 41.1], [5.96, 5.84, 40.93], [0.03, 4.13, 40.77], [4.28, 7.11, 40.75], [2.44, 8.27, 40.9], [-2.09, 13.68, 40.58], [-1.9, 6.84, 40.61], [-0.06, 1.83, 40.57], [1.23, 6.96, 39.53], [5.32, 8.14, 39.29], [-5.52, 13.68, 39.21], [3.33, 6.08, 39.22], [2.95, 3.89, 39.13], [-1.38, 9.87, 39.24], [-3.44, 15.61, 38.99], [0.84, 4.78, 38.92], [-0.78, 7.74, 38.98], [-3.32, 13.36, 38.9], [-0.02, 10.74, 37.65], [4.11, 7.32, 37.51], [1.9, 7.9, 37.57], [-1.8, 4.85, 37.38], [-2.14, 16.15, 37.31], [-6.43, 13.12, 37.29], [6.05, 6.29, 37.23], [2.33, 3.26, 37.07], [0.13, 3.84, 37.09], [-4.29, 12.46, 36.97], [-0.94, 9.9, 35.74], [-3.52, 15.48, 35.69], [3.44, 6.4, 35.68], [-0.85, 7.59, 35.58], [1.32, 7.27, 35.51], [-2.92, 13.33, 35.51], [0.9, 5.13, 35.45], [1.2, 9.56, 35.35], [-1.1, 2.99, 35.34], [3.04, 4.26, 35.29], [4.35, 9.31, 34.05], [-2.31, 16.34, 33.96], [-2.15, 9.56, 33.97], [1.97, 3.0, 33.83], [4.25, 7.08, 33.73], [-0.02, 4.06, 33.73], [-2.01, 5.13, 33.64], [2.11, 7.62, 33.5], [2.28, 9.91, 33.51], [4.16, 4.86, 33.42], [-3.08, 12.92, 32.18], [1.06, 5.13, 32.13], [-1.24, 7.62, 32.12], [-0.93, 3.0, 32.02], [-1.36, 9.91, 31.96], [2.89, 3.86, 31.96], [0.81, 9.6, 31.89], [5.07, 7.77, 31.79], [-5.06, 13.79, 31.78], [0.9, 7.29, 31.73], [4.26, 4.72, 30.49], [-0.15, 4.28, 30.4], [-2.35, 13.94, 30.41], [2.45, 7.87, 30.27], [-6.43, 13.12, 30.18], [-2.15, 7.08, 30.18], [1.78, 3.28, 30.08], [-1.95, 9.28, 29.94], [4.39, 6.87, 29.95], [-0.03, 6.43, 29.86], [3.34, 3.86, 28.59], [0.71, 9.43, 28.56], [-0.84, 3.39, 28.55], [-5.11, 13.63, 28.43], [-2.94, 13.32, 28.39], [1.34, 7.28, 28.41], [5.17, 8.13, 28.33], [-3.02, 15.62, 28.2], [3.16, 6.0, 28.23], [-1.28, 10.29, 28.14], [0.07, 6.26, 26.93], [-6.57, 13.28, 26.78], [2.08, 3.5, 26.86], [6.29, 6.05, 26.72], [-0.05, 4.07, 26.55], [4.19, 7.04, 26.51], [2.26, 8.13, 26.55], [-2.17, 13.69, 26.36], [-2.03, 6.86, 26.19], [-0.11, 1.86, 26.23], [1.16, 6.82, 25.16], [5.36, 8.06, 24.97], [-5.48, 13.64, 24.98], [3.17, 5.95, 24.97], [2.78, 3.84, 24.86], [-1.49, 9.82, 24.85], [4.94, 3.6, 25.0], [0.72, 4.75, 24.66], [-0.65, 7.86, 24.71], [-3.43, 13.5, 24.72], [0.06, 15.29, 41.18], [1.91, 10.39, 40.93], [2.16, 12.51, 41.1], [-2.59, 8.86, 40.93], [0.03, 13.19, 40.77], [-4.26, 10.13, 40.75], [-6.1, 11.29, 40.9], [-2.09, 4.62, 40.58], [-1.9, 15.9, 40.61], [-0.06, 10.89, 40.57], [1.23, 16.02, 39.53], [-3.22, 11.16, 39.29], [3.03, 10.66, 39.21], [-5.21, 9.1, 39.22], [2.95, 12.95, 39.13], [7.16, 6.85, 39.24], [-3.44, 6.55, 38.99], [0.84, 13.84, 38.92], [-0.78, 16.8, 38.98], [5.22, 10.34, 38.9], [-0.02, 1.68, 37.65], [-4.43, 10.34, 37.51], [-6.64, 10.92, 37.57], [-1.8, 13.91, 37.38], [-2.14, 7.09, 37.31], [2.11, 10.1, 37.29], [-2.49, 9.31, 37.23], [2.33, 12.32, 37.07], [0.13, 12.9, 37.09], [4.26, 9.44, 36.97], [7.6, 6.88, 35.74], [-3.52, 6.42, 35.69], [-5.1, 9.42, 35.68], [-0.85, 16.65, 35.58], [-7.22, 10.29, 35.51], [-2.92, 4.27, 35.51], [0.9, 14.19, 35.45], [-7.34, 12.58, 35.35], [-1.1, 12.05, 35.34], [3.04, 13.32, 35.29], [-4.19, 12.33, 34.05], [-2.31, 7.28, 33.96], [6.39, 6.54, 33.97], [1.97, 12.06, 33.83], [-4.29, 10.1, 33.73], [-0.02, 13.12, 33.73], [-2.01, 14.19, 33.64], [-6.43, 10.64, 33.5], [-6.26, 12.93, 33.51], [-4.38, 7.88, 33.42], [5.47, 9.9, 32.18], [1.06, 14.19, 32.13], [-1.24, 16.68, 32.12], [-0.93, 12.06, 32.02], [7.18, 6.89, 31.96], [2.89, 12.92, 31.96], [-7.73, 12.62, 31.89], [-3.47, 10.79, 31.79], [3.48, 10.77, 31.78], [0.9, 16.35, 31.73], [-4.28, 7.74, 30.49], [-0.15, 13.34, 30.4], [-2.35, 4.88, 30.41], [-6.09, 10.89, 30.27], [2.12, 10.1, 30.18], [-2.15, 16.14, 30.18], [1.78, 12.34, 30.08], [6.59, 6.26, 29.94], [-4.16, 9.89, 29.95], [-0.03, 15.49, 29.86], [3.35, 12.94, 28.63], [-7.8, 12.45, 28.55], [-0.83, 12.4, 28.53], [3.42, 10.61, 28.46], [-2.97, 4.26, 28.38], [-7.19, 10.28, 28.36], [-3.37, 11.17, 28.31], [-3.04, 6.55, 28.16], [-5.36, 9.06, 28.2], [7.31, 7.32, 28.23], [0.12, 15.28, 26.82], [1.93, 10.26, 26.82], [2.07, 12.55, 26.95], [-2.38, 9.05, 26.59], [-0.05, 13.06, 26.52], [-4.34, 10.22, 26.44], [-6.35, 11.14, 26.45], [-2.22, 4.54, 26.32], [-1.99, 15.98, 26.32], [-0.17, 10.84, 26.14], [1.17, 15.75, 25.0], [-3.12, 11.31, 24.86], [3.04, 10.67, 25.05], [-5.31, 8.96, 25.07], [2.93, 12.92, 25.07], [7.14, 6.89, 25.03], [-3.47, 6.38, 24.66], [0.88, 13.58, 24.64], [-0.57, 17.08, 24.58], [5.02, 10.2, 24.7]], "relaxed_positions_A": [[-4.27, 9.06, 6.83], [-2.14, 12.08, 6.82], [-4.26, 6.05, 9.84], [-2.14, 9.06, 9.83], [-4.27, 9.06, 12.87], [-2.14, 6.04, 12.87], [4.27, 12.08, 15.89], [-2.14, 9.06, 15.89], [-4.28, 9.14, 18.79], [-2.12, 6.1, 18.89], [-4.12, 6.53, 21.75], [-1.99, 9.33, 21.95], [-4.27, 15.1, 6.83], [6.41, 6.04, 6.82], [-4.26, 12.09, 9.84], [-2.14, 15.1, 9.83], [-4.27, 15.1, 12.87], [-2.14, 12.08, 12.87], [-4.27, 12.08, 15.89], [-2.14, 15.1, 15.89], [-4.24, 15.09, 19.02], [-2.15, 12.04, 18.88], [-4.48, 11.74, 21.95], [-2.29, 14.4, 22.21], [0.0, 3.02, 6.83], [2.13, 6.04, 6.82], [0.01, 0.01, 9.84], [2.13, 3.02, 9.83], [0.0, 3.02, 12.87], [-6.41, 12.08, 12.87], [0.0, 0.0, 15.89], [2.14, 3.02, 15.89], [0.02, 3.11, 18.91], [-6.44, 12.1, 18.86], [0.1, 0.11, 21.79], [2.25, 3.13, 21.96], [0.0, 9.06, 6.83], [2.13, 12.08, 6.82], [0.01, 6.05, 9.84], [2.13, 9.06, 9.83], [0.0, 9.06, 12.87], [2.14, 6.04, 12.87], [0.0, 6.04, 15.89], [2.14, 9.06, 15.89], [0.09, 9.09, 18.98], [2.16, 6.03, 18.92], [-0.06, 6.07, 21.99], [2.2, 8.87, 22.11], [0.0, 15.1, 6.83], [-6.41, 12.08, 6.82], [0.01, 12.09, 9.84], [2.13, 15.1, 9.83], [0.0, 15.1, 12.87], [2.14, 12.08, 12.87], [0.0, 12.08, 15.89], [2.14, 15.1, 15.89], [-0.09, 15.02, 18.9], [2.17, 12.12, 18.93], [0.3, 12.07, 22.15], [1.86, 15.23, 21.85], [4.27, 9.06, 6.83], [-2.14, 6.04, 6.82], [4.28, 6.05, 9.84], [6.4, 9.06, 9.83], [4.27, 9.06, 12.87], [6.41, 6.04, 12.87], [4.27, 6.04, 15.89], [6.41, 9.06, 15.89], [4.24, 9.03, 19.04], [6.42, 6.05, 19.04], [4.46, 6.11, 22.38], [-2.21, 3.31, 22.15], [0.05, 6.22, 41.1], [-6.64, 13.4, 40.84], [2.16, 3.44, 41.01], [5.95, 5.83, 40.85], [0.03, 4.11, 40.69], [4.28, 7.1, 40.66], [2.44, 8.26, 40.82], [-2.09, 13.67, 40.5], [-1.9, 6.83, 40.52], [-0.06, 1.82, 40.48], [1.22, 6.95, 39.45], [5.32, 8.13, 39.2], [-5.52, 13.67, 39.13], [3.33, 6.07, 39.14], [2.94, 3.88, 39.05], [-1.39, 9.86, 39.15], [-3.45, 15.6, 38.9], [0.83, 4.77, 38.84], [-0.78, 7.73, 38.89], [-3.32, 13.35, 38.81], [-0.03, 10.72, 37.56], [4.11, 7.3, 37.42], [1.89, 7.88, 37.48], [-1.81, 4.84, 37.3], [-2.15, 16.14, 37.22], [-6.43, 13.11, 37.2], [6.05, 6.28, 37.14], [2.33, 3.24, 36.98], [0.13, 3.83, 37.0], [-4.29, 12.45, 36.89], [-0.94, 9.89, 35.65], [-3.52, 15.47, 35.6], [3.44, 6.38, 35.59], [-0.85, 7.58, 35.49], [1.32, 7.26, 35.43], [-2.93, 13.32, 35.43], [0.89, 5.11, 35.36], [1.2, 9.55, 35.26], [-1.1, 2.98, 35.25], [3.04, 4.25, 35.2], [4.34, 9.3, 33.97], [-2.32, 16.33, 33.88], [-2.16, 9.55, 33.88], [1.97, 2.99, 33.74], [4.25, 7.07, 33.65], [-0.02, 4.05, 33.65], [-2.01, 5.11, 33.55], [2.11, 7.61, 33.41], [2.28, 9.89, 33.42], [4.15, 4.85, 33.33], [-3.08, 12.91, 32.09], [1.05, 5.12, 32.04], [-1.24, 7.61, 32.03], [-0.94, 2.99, 31.93], [-1.36, 9.9, 31.87], [2.89, 3.85, 31.87], [0.81, 9.59, 31.8], [5.07, 7.76, 31.71], [-5.06, 13.78, 31.7], [0.9, 7.27, 31.64], [4.26, 4.71, 30.41], [-0.15, 4.27, 30.32], [-2.36, 13.93, 30.32], [2.45, 7.85, 30.18], [-6.43, 13.11, 30.09], [-2.16, 7.07, 30.09], [1.78, 3.27, 30.0], [-1.96, 9.27, 29.86], [4.38, 6.86, 29.86], [-0.03, 6.42, 29.77], [3.34, 3.84, 28.53], [0.72, 9.43, 28.49], [-0.85, 3.38, 28.49], [-5.12, 13.62, 28.37], [-2.95, 13.31, 28.33], [1.35, 7.27, 28.35], [5.18, 8.12, 28.26], [-3.02, 15.6, 28.15], [3.16, 6.0, 28.17], [-1.28, 10.29, 28.09], [0.07, 6.24, 26.89], [-6.58, 13.28, 26.74], [2.06, 3.48, 26.82], [6.27, 6.04, 26.67], [-0.04, 4.06, 26.51], [4.18, 7.05, 26.48], [2.27, 8.12, 26.51], [-2.15, 13.7, 26.32], [-2.02, 6.85, 26.17], [-0.12, 1.84, 26.2], [1.16, 6.8, 25.15], [5.36, 8.08, 24.97], [-5.47, 13.65, 24.96], [3.18, 5.94, 24.97], [2.79, 3.84, 24.85], [-1.49, 9.81, 24.84], [4.95, 3.57, 24.98], [0.75, 4.74, 24.65], [-0.65, 7.85, 24.71], [-3.44, 13.5, 24.71], [0.05, 15.28, 41.1], [1.9, 10.38, 40.84], [2.16, 12.5, 41.01], [-2.59, 8.85, 40.85], [0.03, 13.17, 40.69], [-4.26, 10.12, 40.66], [-6.1, 11.28, 40.82], [-2.09, 4.61, 40.5], [-1.9, 15.89, 40.52], [-0.06, 10.88, 40.48], [1.22, 16.01, 39.45], [-3.22, 11.15, 39.2], [3.02, 10.65, 39.13], [-5.21, 9.09, 39.14], [2.94, 12.94, 39.05], [7.15, 6.84, 39.15], [-3.45, 6.54, 38.9], [0.83, 13.83, 38.84], [-0.78, 16.79, 38.89], [5.22, 10.33, 38.81], [-0.03, 1.66, 37.56], [-4.43, 10.32, 37.42], [-6.65, 10.9, 37.48], [-1.81, 13.9, 37.3], [-2.15, 7.08, 37.22], [2.11, 10.09, 37.2], [-2.49, 9.3, 37.14], [2.33, 12.3, 36.98], [0.13, 12.89, 37.0], [4.25, 9.43, 36.89], [7.6, 6.87, 35.65], [-3.52, 6.41, 35.6], [-5.11, 9.4, 35.59], [-0.85, 16.64, 35.49], [-7.22, 10.28, 35.43], [-2.93, 4.26, 35.43], [0.89, 14.17, 35.36], [-7.34, 12.57, 35.26], [-1.1, 12.04, 35.25], [3.04, 13.31, 35.2], [-4.2, 12.32, 33.97], [-2.32, 7.27, 33.88], [6.39, 6.53, 33.88], [1.97, 12.05, 33.74], [-4.29, 10.09, 33.65], [-0.02, 13.11, 33.65], [-2.01, 14.17, 33.55], [-6.43, 10.63, 33.41], [-6.27, 12.91, 33.42], [-4.39, 7.87, 33.33], [5.46, 9.89, 32.09], [1.05, 14.18, 32.04], [-1.24, 16.67, 32.03], [-0.94, 12.05, 31.93], [7.18, 6.88, 31.87], [2.89, 12.91, 31.87], [-7.73, 12.61, 31.8], [-3.48, 10.78, 31.71], [3.48, 10.76, 31.7], [0.9, 16.33, 31.64], [-4.28, 7.73, 30.41], [-0.15, 13.33, 30.32], [-2.36, 4.87, 30.32], [-6.09, 10.87, 30.18], [2.11, 10.09, 30.09], [-2.16, 16.13, 30.09], [1.78, 12.32, 30.0], [6.58, 6.25, 29.86], [-4.16, 9.88, 29.86], [-0.03, 15.48, 29.77], [3.35, 12.92, 28.57], [-7.79, 12.45, 28.48], [-0.84, 12.4, 28.47], [3.41, 10.6, 28.4], [-2.97, 4.25, 28.32], [-7.18, 10.28, 28.3], [-3.36, 11.15, 28.25], [-3.05, 6.54, 28.11], [-5.35, 9.05, 28.15], [7.3, 7.31, 28.17], [0.13, 15.26, 26.78], [1.93, 10.25, 26.77], [2.06, 12.53, 26.91], [-2.38, 9.05, 26.56], [-0.04, 13.05, 26.49], [-4.34, 10.2, 26.42], [-6.33, 11.13, 26.42], [-2.2, 4.56, 26.29], [-1.98, 15.97, 26.27], [-0.16, 10.83, 26.11], [1.19, 15.73, 25.0], [-3.12, 11.29, 24.87], [3.06, 10.68, 25.04], [-5.31, 8.94, 25.07], [2.93, 12.91, 25.05], [7.12, 6.88, 25.01], [-3.46, 6.37, 24.64], [0.9, 13.57, 24.63], [-0.57, 17.06, 24.61], [5.04, 10.2, 24.69]], "largest_force_eV_per_A": 0.023}, "notes_on_the_results": {"known_limit": "Where our DFT code holds a lanthanide's 4f shell in the core, it uses pslibrary's PAW files with an added f projector. That projector was set by agreement with VASP, so a repeat in VASP isn't wholly independent. "}, "run_times": ["structure search with the learned potential PET-MAD and D3 (272 atoms): 546 s on 16 vCPUs (AMD EPYC).", "r²SCAN+rVV10 potentials and edges of a bulk crystal in our DFT code (2 atoms): 4 s on 16 vCPUs (Intel Xeon).", "HSE06 band edges of a bulk crystal in our DFT code (2 atoms): 6 s on 16 vCPUs (AMD EPYC).", "r²SCAN+rVV10 potentials and edges of a bulk crystal in our DFT code (40 atoms): 13 s on 16 vCPUs (AMD EPYC).", "HSE06 band edges of a bulk crystal in our DFT code (40 atoms): 102 s on 60 vCPUs (AMD EPYC).", "r²SCAN+rVV10 relaxation of a slab in our DFT code, 4 runs (200 to 272 atoms): 2,300 to 14,766 s each on 16 vCPUs (Intel Xeon).", "r²SCAN+rVV10 single point of a slab in our DFT code, 4 runs (200 to 272 atoms): 1,005 to 4,665 s each on 16 vCPUs (Intel Xeon).", "r²SCAN+rVV10 relaxation of a slab in our DFT code (72 atoms): 49 s on 16 vCPUs (Intel Xeon).", "r²SCAN+rVV10 single point of a slab in our DFT code (72 atoms): 40 s on 16 vCPUs (Intel Xeon)."]}